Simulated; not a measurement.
{"film": "amorphous In–Si–Zn oxide (In:Si:Zn = 3:1:2)", "defect": "one H in an oxygen vacancy", "series": "Single H atoms in oxygen vacancies in amorphous In–Si–Zn oxide (In:Si:Zn = 3:1:2), from site to site", "method": "Plane-wave PAW DFT in our DFT code, at the one k-point (¼, ¼, ¼) and at the film's own fixed lattice. r²SCAN found the structures, with the middle of a smooth cutoff at 330 eV in the searches and then at 540 eV. HSE06, DD-PBE0 and HISS are single points at those structures, at 510 eV. DD-PBE0 has 1/ε∞ = 0.282 of exact exchange, by the film's calculated ε∞, and HISS is a double range-separated hybrid. An even number of electrons was relaxed without spin, and then tested for a lower magnetic state in r²SCAN, but in the hybrids only at saddles with a narrow gap. \"HSE06, relaxed\" is no single point, but has each structure converged again in HSE06. At each charge DFT relaxed starting structures about the site, and for a full shell that stayed there a learned potential proposed more. The lowest form at the site was taken, which needn't be the lowest in the cell. Where hops were searched, it then settled, step by step, into any lower minimum that it reaches with its electrons kept, either over less than 0.2 eV or, if that minimum is no hop away, by a way no higher than its lowest hop. Values are for the settled form unless they say otherwise. Only forms with the H on metal were searched, and a hydroxyl beside trapped electrons may lie lower, as one did by 1.1 eV in r²SCAN in a cell of amorphous SnO₂. Further electrons count as the defect's if a metal within 4.2 Å of the H has a good share of them, so their trap may be a new bond beside it. Some starts at −1 moved metals, an O or the H by 1 to 3 Å to make room for one, and how fast such a form arises is unknown. The learned potential followed up only the first round of those starts, and only where that gave a new or lower form. A hop moves an O or H by over 1.5 Å to another site, or changes what an H is bonded to. It keeps any trapped electrons at every minimum and saddle on its way, and in r²SCAN has a barrier back of at least 0.15 eV. Its barrier is r²SCAN's highest saddle over the start, with no zero-point energy or correction for images. Where it has several, those within 0.1 eV of that one were tested too, and some lower ones, as where its prefactor is large. Its rate adds the waiting time over any of them that lengthens the wait by a quarter or more in some method. An untested one may still be the slowest. A rate is along that one way, and counts no time in any minimum but the start. A hop's end may fall further. A single hop may be undone, so these aren't the activation energies of diffusion. Climbing-image nudged elastic bands (NEBs) ran towards the likeliest neighbouring minima. A saddle was sought at each hump, and any that converged was relaxed down both sides, until saddles, or NEBs with no hump, joined the two ends, or a few rounds had run. The lowest hops found are given, with each sort of end in turn. Rates are from harmonic transition-state theory with quantum modes and no thermal expansion, times Skodje and Truhlar's tunnelling factor for a parabolic barrier. A prefactor is one saddle's rate divided by exp(−barrier/kT), so it includes the zero-point energy, which the barrier leaves out. Every method's rate has r²SCAN's prefactor, in which any other mode within 15 cm⁻¹ of zero counts as 15. The modes are the whole cell's, at the lower cutoff. Structures and charges are r²SCAN's. A metal counts as bonded to O and to H within 2.65 and 2.45 Å for In, 2.15 and 1.95 Å for Si and 2.5 and 2.25 Å for Zn. A bond to O is broken or made if it passes that by 0.15 Å on both sides. Coordinates are in Å from the O, the vacant site, the H or the middle of two H.", "film's_making": "The film is modelled by 6 cubic and periodic cells of 145 atoms, with no surface and no hydrogen of their own. They're fully oxidised (In at +3, Si at +4, Zn at +2), so no cation dopes them, and they have no carriers. A learned potential cooled each from a melt, at 30 K/ps from 1,900 to 700 K, at no pressure. Its cations began mixed at random, and cells so small can't show whether they would separate. r²SCAN relaxed the cells to zero pressure, though a cube keeps a shear stress, mostly of 1 to 2 GPa, and aged them: it put a vacancy (neutral, and +2) or a proton at each O, or a hydride beside each metal atom, relaxed, undid that and relaxed again, and kept forms that were over 0.04 eV lower with no O–O or metal–metal bond. A wider search can still find lower ones. A sputtered or ALD film isn't made so, and its structure may differ.", "known_errors": "A random sample of defects was repeated, across some tens of amorphous oxides of In or Sn with various other cations. At the same structures, 55 r²SCAN barriers differed in VASP by 0.04 eV (root mean square; 5% of their mean). Against the RPA at the same structures, 227 barriers differed by 14% of their mean in r²SCAN, 8% in HSE06, 7% in DD-PBE0 and 18% in HISS (root mean squares). On average r²SCAN's were 7% lower, and HISS's 7% higher. The following tests are of the same methods in amorphous In–Ga–Zn oxides, and not in this film. At 34 sites r²SCAN's search was repeated with twice the effort and another seed. Of their 50 lowest barriers, 37 stayed within 0.05 eV. The rest moved by a median of 24%, and three several-fold, mostly as the defect began in another form. At the full cutoff and with opposite finite differences, 12 hops' r²SCAN prefactors moved by 0.08 of a decade (root mean square; 20%), but the harmonic approximation itself wasn't tested. Converged again in cells eight times as large, in r²SCAN at the lower cutoff, 61 barriers moved by 0.10 eV (root mean square; 12% of their mean), and most where the defect rearranges the film widely. Nine more had saddles whose filled level lay over r²SCAN's conduction edge or within 0.3 eV of it, and at least four of those ionised. Even with their electrons kept at the defect, the nine fell by 25% on average (17% in HSE06 at those structures), and two by over 75%.", "lab_check": "Nothing that this method gives for defects in this film has been checked against measurements. Against six measured amorphous oxides with Sn or Mg, HSE06's gaps were on average 31% too narrow, and HISS's and DD-PBE0's 12 and 15% off (root mean squares). What follows is of the same method in oxides of In, Ga and Zn alone. We found no measured barrier or rate that is known to be this defect's, so these values are unchecked. Models of films' anneals and transistors' drift that were built on like calculations have missed their tests against measurements.", "cell": {"atoms": "In30 Si10 Zn20 O85", "side_Å": 12.24, "film's_density_g/cm³": 5.81}, "site": "cell 3, site 112 (In2Si), an O that was chosen at random, apart from its cell's others", "charges": [{"charge": "+1", "start": {"vacant_O_site_in_the_perfect_film": {"its_metals_(and_how_many_O_each_has)": "Si at 1.61 Å (4 O), In at 2.09 Å (6 O), In at 2.16 Å (6 O)", "Bader_charge_e": -1.5, "electron's_potential_energy_over_the_mean_at_O_eV": -0.3}, "hydrogen_is": "H on metal", "hydrogen": [{"nearest_O_Å": 2.48, "its_metals": "In at 1.73 Å (5 O)", "Bader_charge_e": -0.37}]}, "search": "113 relaxations at neighbouring places, 57 NEBs and 66 saddles", "ionising": "It can give electrons to the conduction band, as it becomes a hydroxyl. In r²SCAN the lowest such way found has its top 1.40 eV over the start. That is only an upper bound, and has no rate, since the band lies well over its true edge at this k-point.", "hops": [{"hop": "H moves among the metals", "saddles_on_the_way": 2, "H_moves_Å": [2.74], "film's_change": {"furthest_move": "O by 1.21 Å", "move_over_0.5_Å": "4 O, 1 Zn and 1 In", "bonds_broken": "1 In–O and 2 Zn–O", "bonds_made": "2 In–O and 1 Zn–O"}, "saddle": {"its_unstable_mode_moves_most": "H", "hydrogen": [{"nearest_O_Å": 2.523, "its_metals": "Zn at 1.64 Å (3 O)", "Bader_charge_e": -0.43}], "atoms_within_3.5_Å_of_the_moving_H_xyz": "H 0.00 0.00 0.00; Zn -0.27 -0.99 1.27; Zn 1.72 -0.25 -1.76; O -1.21 0.41 -2.17; O -1.69 -1.74 -0.81; In -2.53 0.23 -0.43; Si -1.05 -1.25 -2.25; O -0.09 0.17 2.82; O 1.73 -1.40 1.75; O 0.62 2.88 0.11; O 0.48 -1.65 -2.48; O -2.82 -0.01 1.63; O 3.19 -0.65 -0.37; Si 2.76 -1.91 0.61", "imaginary_wavenumber_cm⁻¹": 281}, "end": {"hydrogen_is": "H on metal", "hydrogen": [{"nearest_O_Å": 2.688, "its_metals": "Zn at 1.64 Å (4 O), Zn at 1.71 Å (3 O)", "Bader_charge_e": -0.41}]}, "end_over_the_start_eV": {"r²SCAN": 0.33, "HSE06": 0.35, "DD-PBE0": 0.36, "HISS": 0.45, "HSE06, relaxed": 0.35}, "barrier_eV": {"r²SCAN": 0.76, "HSE06": 0.75, "DD-PBE0": 0.77, "HISS": 0.86, "HSE06, relaxed": 0.74}, "barrier's_range_across_methods": {"eV": 0.11, "percent_of_their_mean": 14}, "zero-point_change_eV": -0.03, "rates": {"100 °C": {"prefactor_THz": 3.0, "log10_of_the_rate_per_second": {"r²SCAN": 2.2, "HSE06": 2.3, "DD-PBE0": 2.1, "HISS": 0.9, "HSE06, relaxed": 2.4}, "range_in_decades": 1.5, "H's_rate_over_D's": 1.5}, "250 °C": {"prefactor_THz": 2.4, "log10_of_the_rate_per_second": {"r²SCAN": 5.0, "HSE06": 5.1, "DD-PBE0": 5.0, "HISS": 4.1, "HSE06, relaxed": 5.2}, "range_in_decades": 1.1, "H's_rate_over_D's": 1.4}, "400 °C": {"prefactor_THz": 2.2, "log10_of_the_rate_per_second": {"r²SCAN": 6.6, "HSE06": 6.7, "DD-PBE0": 6.6, "HISS": 5.9, "HSE06, relaxed": 6.8}, "range_in_decades": 0.8, "H's_rate_over_D's": 1.3}}}, {"hop": "from H on metal to a hydroxyl", "saddles_on_the_way": 5, "H_moves_Å": [3.33], "film's_change": {"furthest_move": "O by 1.25 Å", "move_over_0.5_Å": "8 O, 3 In, 2 Zn and 1 Si", "bonds_broken": "9 In–O and 4 Zn–O", "bonds_made": "6 In–O and 3 Zn–O"}, "saddle": {"its_unstable_mode_moves_most": "H", "hydrogen": [{"nearest_O_Å": 1.417, "next_O_Å": 2.58, "between_those_O_Å": 3.48, "nearest_O's_metals": "Zn at 2.03 Å (5 O), In at 2.11 Å (5 O), In at 2.20 Å (5 O)", "its_metals": "In at 1.96 Å (4 O), Zn at 2.15 Å (5 O)", "Bader_charge_e": 0.07}], "atoms_within_3.5_Å_of_the_moving_H_xyz": "H 0.00 0.00 0.00; O 0.45 -0.55 1.23; In -1.53 0.02 -1.23; Zn -0.29 -2.12 0.17; In -1.31 0.24 2.08; O 1.21 2.08 -0.92; O -2.41 -0.99 0.59; Si 1.29 2.43 0.70; O -0.21 2.63 1.31; O 2.28 1.52 1.57; O -1.17 -2.42 -1.67; O 1.35 -3.01 -0.11; In 2.28 -0.38 2.44", "imaginary_wavenumber_cm⁻¹": 1191}, "end": {"hydrogen_is": "a hydroxyl", "hydrogen": [{"nearest_O_Å": 1.003, "next_O_Å": 1.52, "between_those_O_Å": 2.52, "nearest_O's_metals": "In at 2.06 Å (5 O), In at 2.12 Å (6 O)", "Bader_charge_e": 0.64}], "trapped_electrons": {"of_the_highest_filled_level": "In with 3 O has 37% (and gains 1.01 e)"}}, "end_over_the_start_eV": {"r²SCAN": -0.77, "HSE06": -1.09, "DD-PBE0": -1.09, "HISS": -1.17, "HSE06, relaxed": -1.09}, "barrier_eV": {"r²SCAN": 1.12, "HSE06": 1.07, "DD-PBE0": 1.11, "HISS": 1.25, "HSE06, relaxed": 1.09}, "barrier's_range_across_methods": {"eV": 0.17, "percent_of_their_mean": 15}, "zero-point_change_eV": -0.05, "rates": {"100 °C": {"prefactor_THz": 450.0, "log10_of_the_rate_per_second": {"r²SCAN": -0.4, "HSE06": 0.2, "DD-PBE0": -0.4, "HISS": -2.2, "HSE06, relaxed": -0.1}, "range_in_decades": 2.4, "H's_rate_over_D's": 3.4}, "250 °C": {"prefactor_THz": 190.0, "log10_of_the_rate_per_second": {"r²SCAN": 3.5, "HSE06": 3.9, "DD-PBE0": 3.5, "HISS": 2.3, "HSE06, relaxed": 3.8}, "range_in_decades": 1.7, "H's_rate_over_D's": 2.1}, "400 °C": {"prefactor_THz": 140.0, "log10_of_the_rate_per_second": {"r²SCAN": 5.8, "HSE06": 6.1, "DD-PBE0": 5.8, "HISS": 4.8, "HSE06, relaxed": 6.0}, "range_in_decades": 1.3, "H's_rate_over_D's": 1.8}}}, {"hop": "H moves among the metals", "saddles_on_the_way": 9, "H_moves_Å": [3.6], "film's_change": {"furthest_move": "O by 1.92 Å", "move_over_0.5_Å": "17 O, 3 In, 4 Zn and 1 Si", "bonds_broken": "10 In–O and 5 Zn–O", "bonds_made": "9 In–O and 2 Zn–O"}, "saddle": {"its_unstable_mode_moves_most": "H", "hydrogen": [{"nearest_O_Å": 2.113, "its_metals": "In at 1.69 Å (4 O), In at 2.03 Å (5 O)", "Bader_charge_e": -0.34}], "atoms_within_3.5_Å_of_the_moving_H_xyz": "H 0.00 0.00 0.00; In 1.33 -0.04 1.05; In -2.03 0.12 0.06; O -0.76 -0.85 -1.78; O -1.14 1.61 1.26; O 2.28 -0.18 -1.08; In 0.84 0.51 -2.47; O -0.04 2.28 -1.62; O 0.32 -0.55 2.84; O 2.22 -2.06 0.67; O -2.56 -0.90 1.81; Si 2.56 -1.80 -0.94; In -0.23 3.29 0.28; O -0.73 -3.29 0.51; In -0.63 -2.99 -1.52; In -1.43 0.56 3.12", "imaginary_wavenumber_cm⁻¹": 172}, "end": {"hydrogen_is": "H on metal", "hydrogen": [{"nearest_O_Å": 2.561, "its_metals": "In at 1.87 Å (4 O), In at 1.97 Å (5 O)", "Bader_charge_e": -0.44}]}, "end_over_the_start_eV": {"r²SCAN": 0.69, "HSE06": 0.48, "DD-PBE0": 0.43, "HISS": 0.22, "HSE06, relaxed": 0.49}, "barrier_eV": {"r²SCAN": 1.5, "HSE06": 1.39, "DD-PBE0": 1.39, "HISS": 1.38, "HSE06, relaxed": 1.36}, "barrier's_range_across_methods": {"eV": 0.14, "percent_of_their_mean": 10}, "zero-point_change_eV": 0.05, "other_saddles_that_slow_it": [{"over_r²SCAN's_highest_eV": {"r²SCAN": -0.03, "HSE06": 0.08, "DD-PBE0": 0.09, "HISS": 0.2}, "imaginary_wavenumber_cm⁻¹": 78, "zero-point_change_eV": -0.02, "prefactor_THz": {"100 °C": 6.2, "250 °C": 6.2, "400 °C": 6.2}}], "rates": {"100 °C": {"prefactor_THz": 1.3, "log10_of_the_rate_per_second": {"r²SCAN": -8.2, "HSE06": -7.2, "DD-PBE0": -7.3, "HISS": -8.6, "HSE06, relaxed": -6.8}, "range_in_decades": 1.8, "H's_rate_over_D's": 1.0}, "250 °C": {"prefactor_THz": 1.8, "log10_of_the_rate_per_second": {"r²SCAN": -2.3, "HSE06": -1.6, "DD-PBE0": -1.6, "HISS": -2.5, "HSE06, relaxed": -1.3}, "range_in_decades": 1.2, "H's_rate_over_D's": 1.1}, "400 °C": {"prefactor_THz": 2.1, "log10_of_the_rate_per_second": {"r²SCAN": 1.0, "HSE06": 1.5, "DD-PBE0": 1.5, "HISS": 0.9, "HSE06, relaxed": 1.8}, "range_in_decades": 0.9, "H's_rate_over_D's": 1.1}}, "notes": ["Its rates, and H's over D's (in r²SCAN), count the other saddle given too, while the barrier and the prefactor beside them are those of r²SCAN's highest alone. A height over it is from single points at both saddles, as the search left them, with spin tested only at a narrow gap. Relaxed HSE06 takes HSE06's."]}]}], "note_on_the_runs": "A run of rough relaxations has up to four, with the time of all and the steps of the longest.", "run_times": ["rough r²SCAN relaxations of a search, in our DFT code, 50 runs (145 atoms): 311 to 2,302 s each on 4 vCPUs (AMD EPYC, Intel Xeon).", "rough r²SCAN bands, with their saddles and descents, in our DFT code, 57 runs (145 atoms): 142 to 7,233 s each on 4 vCPUs (AMD EPYC, Intel Xeon).", "r²SCAN saddle search and single point, in our DFT code, 4 runs (145 atoms): 166 to 345 s each on 8 vCPUs (AMD EPYC, Intel Xeon).", "single points in HSE06, DD-PBE0, HISS, with the search for lower states, in our DFT code, 6 runs (145 atoms): 33 to 59 s each on one H100.", "HSE06 saddle search and single point, in our DFT code, 3 runs (145 atoms): 25 to 30 s each on one H100.", "r²SCAN relaxation and single point, in our DFT code, 3 runs (145 atoms): 290 to 413 s each on 8 vCPUs (Intel Xeon).", "HSE06 relaxation and single point, in our DFT code, 3 runs (145 atoms): 20 to 28 s each on one H100.", "the whole cell's rough r²SCAN force constants, by finite differences, in our DFT code, 5 runs (145 atoms): 126 to 159 s each on one H100.", "single points in r²SCAN, HSE06, DD-PBE0, HISS, with the search for lower states, in our DFT code, 2 runs (145 atoms): 39 to 40 s each on one H100."]}